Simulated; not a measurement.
{"reaction": "Rh(CH2CHCHCH2)Cp + CH3SH → Rh(CH2CHCHCH2)(CH3S) + CpH", "what": "Protolysis in the gas: the CH3S of CH3SH takes the place of Cp on Rh, and that leaves with its H.", "abbreviations": {"CpH": "cyclopentadiene, C5H6", "Cp": "cyclopentadienyl, C5H5", "CH2CHCHCH2": "butadiene"}, "about": "One reaction of two uncharged molecules in the gas. The first is a precursor for atomic layer or chemical vapour deposition, a fragment of one or the product of its earlier exchanges, and the other a co-reactant, etchant, by-product or radical that it may meet. Such reactions run where doses overlap, and are only analogues of those on a surface. The reaction was listed by rule, so the same pair may react faster in another way, and its molecules may never have been made. Each is taken as a monomer, though some, such as BH3 and many of Al's, dimerise. Formulas show which atoms are joined, and no multiple bonds.", "method": {"program": "PySCF 2.15.1, in Gaussian basis sets with density fitting. Elements beyond Kr have scalar-relativistic core potentials, and lighter ones no relativity.", "search": "The learned potential OrbMol-v2 searched each molecule's shapes, conformers and spins. It sought the path from random guesses with the bonds half made, and by drawing the free molecules together, and followed each saddle down on both sides. Isomers of one complex are taken to interconvert freely.", "structures": "The lowest few forms of each molecule and the lowest path's saddles were relaxed in ωB97X-D3(BJ), in def2-TZVP with def2-SVP on C and H. So were that path's intermediates, and the reactants' complex and the deepest one where the potential binds them by over 34 kJ/mol, in one whole spin. That functional also gave the harmonic vibrations (by finite differences), the dipoles, the Mayer bond orders and the Hirshfeld charges, whose free atoms are spherical, spin-restricted Hartree–Fock ones.", "energies": "Single points on those structures in def2-TZVPD, with no counterpoise correction. ωB97M-V is the main method, and each molecule has the spin that is lowest in it. Open shells are unrestricted, and so is a singlet saddle, pair's complex or molecule with a partly filled d shell, where ωB97X-D3(BJ) finds that lower. Those states were tested for stability only in that functional, from which the others start. The d⁰ molecules of Cr, Ru and Os were tested too, unless a doubt says otherwise, but are taken as open shells only where all four functionals prefer that by 8 kJ/mol or more, since exact exchange favours it. Other singlet molecules are restricted and untested. r²SCAN has no exact exchange, and usually puts barriers too low. Spin–orbit coupling is left out, but for the levels of free O, OH and halogen atoms, which are from separate first-order PBE0 runs in our DFT code.", "CCSD(T)": "On restricted Hartree–Fock orbitals with a frozen core, in def2-TZVPP, plus MP2's change on going to def2-QZVPP. It isn't extrapolated to a complete basis. Transition metals' outer s and p shells, and the d shells of Ga to Br and In to I, are correlated in these valence bases with no counterpoise correction, which overbinds their saddles and complexes (by up to 26 kJ/mol, or 39%, in a few tests in MP2).", "thermal_terms": "Ideal gases at 1 bar, of rigid rotors with unscaled harmonic vibrations, each in one conformer. The entropy of modes under about 100 cm⁻¹ is damped by Grimme's formula. All the methods share these terms.", "rates": "Transition-state theory from the free reactants over each saddle, with Eckart's tunnelling. That is in series with their meeting, as hard spheres 5 Å across, and with the products' parting, by detailed balance with such a meeting (or for a single product, with its falling apart at kT/h). They're forward rates, in the limit of high pressure, with any complex in a steady state. An error of 10 kJ/mol changes one eightfold at 300 °C. The shared entropies' error can be tenfold too, and isn't in the spread."}, "known_errors": ["Against measurements on small molecules, ωB97M-V missed three of our five marks. Its reaction enthalpies are off by 7 kJ/mol on average (8%) in 27 cases with no transition metal, which passed, and by 20 (24%) in 14 with one, which missed. Its 16 rates of abstraction are off threefold on average, which passed. Its 12 other rates are off twentyfold, and their changes between like cases by 106%, which missed. The worst are its only two of transition metals: Ti(NMe2)4 with NH3 is ten million times too slow, for no known reason, and Fe(CO)4 with H2, which changes spin, 20,000 times too fast. Its 20 activation energies are off by 7 kJ/mol (42%), which missed. In that order CCSD(T), which lacks that Ti case, is off by 6%, 16%, elevenfold, eightfold and 21%. Four more cases have no calculated rate. Nearly all the rates are of silanes and germanes, and none is of Mo, W, Ru, Rh or Ir, nor of an exchange between centres, a silylation, an addition to an oxo or a transfer of O.", "In 47 random cases with a rate, most of them small, a separate search from other random starts gave one over ten times higher in 1 (2%), by 300,000 times, and over ten times lower in 2.", "DFT refines only the potential's lowest saddle for a stage, unless that fails. "], "molecules": {"Rh(CH2CHCHCH2)Cp": {"spin": "singlet", "reacting_bonds": ["Rh–C 2.20 Å, order 0.41; summed over that group's 5 donor atoms, 1.89"], "charges_e": ["Rh +0.34"], "dipole_D": 0.78, "symmetry_number": 1}, "CH3SH": {"spin": "singlet", "reacting_bonds": ["H–S 1.34 Å, order 0.98"], "dipole_D": 1.59, "symmetry_number": 1}, "Rh(CH2CHCHCH2)(CH3S)": {"spin": "singlet", "reacting_bonds": ["Rh–S 2.24 Å, order 0.87"], "charges_e": ["Rh +0.26"], "dipole_D": 3.3, "symmetry_number": 1}, "CpH": {"spin": "singlet", "reacting_bonds": ["H–C 1.11 Å, order 0.92"], "dipole_D": 0.49, "symmetry_number": 2}}, "reaction_enthalpy_at_298_K_kJ_mol": {"ωB97M-V": 128.0, "PW6B95-D3(BJ)": 124.3, "PBE0-D3(BJ)": 121.0, "r²SCAN-D4": 116.9, "CCSD(T)": 131.4, "range": "14.5 kJ/mol, 12% of their mean size", "signs": "agree"}, "of_which_zero_point_kJ_mol": 1.8, "reaction_entropy_at_298_K_J_mol_K": 12.1, "ωB97M-V_reaction_free_energy_at_1_bar_kJ_mol": {"100 °C": 123.6, "200 °C": 122.5, "300 °C": 121.5, "400 °C": 120.6}, "paths": [{"whole_spin": "singlet", "tries": 208, "path": "The lowest found. A lower one may exist.", "stages": [{"saddle_between": "the reactants' complex and the products' complex, by descents on the potential, whose saddle is like this one", "imaginary_mode_cm-1": "937i", "enthalpy_over_the_free_reactants_at_298_K_kJ_mol": {"ωB97M-V": 99.9, "PW6B95-D3(BJ)": 92.6, "PBE0-D3(BJ)": 73.3, "r²SCAN-D4": 61.8, "range": "38.1 kJ/mol, 47% of their mean size", "signs": "agree"}, "of_which_zero_point_kJ_mol": -5.4, "entropy_at_298_K_J_mol_K": -169.1, "parting": ["Rh–C 2.39 Å, order 0.29; summed over that group's 5 donor atoms, 0.69", "H–S 1.70 Å, order 0.42"], "forming": ["Rh–S 2.32 Å, order 0.72", "H–C 1.33 Å, order 0.49"], "charge_on_the_first_reactants_atoms_e": 0.06, "structure_Å": "Rh 0.00 0.00 0.00; C -1.39 -0.21 -1.66; H -2.24 -0.90 -1.60; H -0.74 -0.36 -2.53; C -1.50 1.04 -1.03; H -2.41 1.32 -0.48; C -0.32 1.85 -0.86; H -0.36 2.74 -0.23; C 0.90 1.31 -1.35; H 0.94 0.83 -2.34; H 1.82 1.81 -1.06; C -1.17 -1.75 1.12; H -2.18 -1.52 0.77; C -0.14 -2.44 0.35; H -0.23 -2.76 -0.69; C 0.90 -2.75 1.21; H 1.81 -3.29 0.94; C 0.60 -2.20 2.52; H 1.06 -2.55 3.45; C -0.74 -1.66 2.44; H -1.29 -1.20 3.26; C 3.17 -0.14 0.86; H 3.33 0.31 -0.13; H 4.02 0.13 1.51; H 3.14 -1.24 0.75; S 1.63 0.44 1.59; H 1.20 -1.02 2.34"}], "lowest_complexes_found": [{"what": "the products' complex", "enthalpy_over_the_free_reactants_at_298_K_kJ_mol": {"ωB97M-V": 32.8, "PW6B95-D3(BJ)": 32.0, "PBE0-D3(BJ)": 19.7, "r²SCAN-D4": 10.4, "range": "22.4 kJ/mol, 94% of their mean size", "signs": "agree"}, "entropy_at_298_K_J_mol_K": -183.5, "parting": ["Rh–C 2.14 Å, order 0.49; summed over that group's 5 donor atoms, 2.24", "H–S 2.62 Å, order 0.00"], "forming": ["Rh–S 2.39 Å, order 0.84", "H–C 1.10 Å, order 0.94"], "charge_on_the_first_reactants_atoms_e": 0.25}]}], "rates": {"°C": [100, 200, 300, 400], "log10_rate_constant_cm3_per_molecule_and_s": {"ωB97M-V": [-29.3, -26.2, -24.1, -22.7], "PW6B95-D3(BJ)": [-28.3, -25.4, -23.5, -22.1], "PBE0-D3(BJ)": [-26.0, -23.3, -21.7, -20.6], "r²SCAN-D4": [-25.3, -22.2, -20.7, -19.7], "range": [4.0, 4.0, 3.4, 3.0]}, "ωB97M-V_log10_chance_per_collision": [-19.8, -16.8, -14.8, -13.3], "ωB97M-V_limited_at_300_°C_by": "a saddle", "ωB97M-V_tunnelling_factor_at_the_highest_saddle": [1.0, 1.0, 1.0, 1.0]}, "doubts": ["Some of these results are doubtful; see the notes after them."], "notes_on_the_results": {"doubts": ["On the potential the singlet saddle's descent towards the reactants stops in a strained form, about 70 kJ/mol over them. The way between the two wasn't sought, so the barrier may be higher."]}, "run_times": ["search over shapes, conformers and spins, with the learned potential OrbMol-v2, 4 runs (6 to 21 atoms): 18 to 123 s each on 4 vCPUs (AMD EPYC).", "ωB97X-D3(BJ) relaxations and vibrations, and single points in four functionals, in PySCF, 2 runs (16 to 21 atoms): 1,569 to 2,821 s each on 8 vCPUs (AMD EPYC).", "ωB97X-D3(BJ) relaxations and vibrations, and single points in four functionals, in PySCF, 2 runs (6 to 11 atoms): 39 to 154 s each on 4 vCPUs (AMD EPYC).", "search for a reaction's path, with the learned potential OrbMol-v2, 2 runs (27 atoms): 1,640 to 1,668 s each on 16 vCPUs (AMD EPYC, Intel Xeon).", "ωB97X-D3(BJ) saddle search and vibrations, and single points in four functionals, in PySCF (27 atoms): 4,613 s on 8 vCPUs (Intel Xeon).", "ωB97X-D3(BJ) relaxation of a complex, its vibrations, and single points in four functionals, in PySCF (27 atoms): 5,265 s on 8 vCPUs (Intel Xeon).", "CCSD(T) in a triple-zeta basis, and MP2 in that and a quadruple-zeta one, in PySCF, 2 runs (16 to 21 atoms): 5,914 to 12,589 s each on 32 vCPUs (AMD EPYC, Intel Xeon).", "CCSD(T) in a triple-zeta basis, and MP2 in that and a quadruple-zeta one, in PySCF (6 atoms): 28 s on 4 vCPUs (AMD EPYC).", "CCSD(T) in a triple-zeta basis, and MP2 in that and a quadruple-zeta one, in PySCF (11 atoms): 295 s on 8 vCPUs (AMD EPYC)."]}